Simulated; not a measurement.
{"subject": "Diffusion of Cu along the Σ7 (321)[-111] symmetric tilt boundary of Al (fcc)", "series": ["Solutes and the host's own atoms diffusing along the Σ7 (321)[-111] symmetric tilt boundary of Al (fcc), in which the moving element changes", "Diffusion of Cu along grain boundaries of Al (fcc), in which the boundary changes", "Diffusion of Cu along the Σ7 (321)[-111] symmetric tilt boundary of metals, in which the host changes"], "method": "Plane-wave PAW r²SCAN, at a cutoff of 450 eV, with no spin–orbit coupling, zero-point energy, tunnelling or entropy. The periodic cell has 208 sites and one defect, 10.2 Å from its images. Its size is fixed, as are the atoms at its second boundary, 14.3 Å away. The perfect crystal's cell has 108 sites, and meshes that are about as dense. A learned potential proposed the defect's forms and the hops between them, some of several atoms at once, within about 4.5 Å of the boundary. An optimiser of ours then relaxed on r²SCAN's forces the forms that might be lowest, and the forms and saddles of the lowest routes, aiming at 0.03 eV/Å, on 4 k-points and with a Gaussian smearing of 0.25 eV. Those runs had no spin. It passed by those of the host's hops that the potential, corrected by the case's DFT results, put about 0.3 eV or more under their route's top. Each relaxed hop was traced from end to end, in steps that move no atom by more than about 1 Å, so a short one may have no points but its ends and its top. No frequencies were calculated. Each energy is a single point on 17 k-points, with a search for lower electronic states, extrapolated from a smearing of 0.15 eV. There the program solves a few k-points and interpolates to the rest, and the search's trials take a coarser mesh. The other methods are such single points on r²SCAN's deciding structures, on 17 k-points, scaled to their own volume of Al: PBEsol (360 eV, lengths × 1.0048) and RPBE (360 eV, lengths × 1.0177). Lengths, charges and moments are r²SCAN's. A route is a chain of hops that carries Cu on without end, at least partly along the named direction, and its migration barrier is its highest point over that defect's lowest form. A guest and its vacancy or extra atom travel together, within about half the cell's width, so routes on which they part are left out. Each activation energy counts from the lowest state in its own cell, so where the boundary binds the mover it can have a higher one than the crystal and still carry more. An activation energy adds the cost of forming that defect from the lowest state of Cu in the same cell, with the host's atoms taken from or given to the perfect crystal.", "known_errors": "In random cases without a gap, a second search, twice as hard and on another potential, changed the easiest direction's value by 0.03 eV on average (2% of the mean value), and by over 0.1 eV in 4 of 32, and the other direction's by 0.02 eV on average (1% of the mean value), and by over 0.1 eV in 3 of 32. In tests, mostly of metals' grain boundaries, a new search in a cell of about twice the area changed the easiest direction's value by 0.15 eV on average (8% of the mean value), and by over 0.1 eV in 7 of 12, and the other direction's by 0.13 eV on average (6% of the mean value), and by over 0.1 eV in 3 of 11. One ordered boundary or interface at 0 K isn't a real one, which is more disordered and has many routes.", "lab_check": "This sort missed its lab check, of activation energies in metals. Differences between guests in one metal were off by 0.41 eV, or 148% of their measured size. Differences between metals' self-diffusion were off by 0.50 eV, or 54% of their measured size. Most guests' measurements are of the triple product, which includes segregation, and were compared with the route's top over the guest in the perfect crystal. The median of three of our higher-energy boundaries stood for a polycrystal. Each was taken in its easiest direction, though a real polycrystal needs the harder ones too.", "clean_boundary": {"method": "r²SCAN", "crystal": "fcc", "sigma": 7, "disorientation_deg": 38.21, "energy_J_m2": 0.642, "excess_volume_A": 0.44, "work_of_separation_J_m2": 1.57, "roomiest_hole_radius_A": 2.24, "roomiest_hole_radius_in_the_bulk_A": 2.0, "repeat_in_coincidence_cells": 1, "found_by": "A search of 1,942 trials on interatomic potentials, ranked by the learned PET-MAD, varied the grains' slide, the boundary's number of atoms and its repeat, at the crystal's composition. r²SCAN relaxed the lowest candidates, and this is the lowest of those that ended soundly, or the simplest that ties with it."}, "in_the_perfect_crystal": [{"defect": "Cu on a site", "searched": {"PET-MAD": {"starts": 5, "forms": 1}, "r²SCAN": {"forms": 1}}, "forms": [{"form": "A", "Cu": {"neighbours_A": {"Al": [2.77, 2.77, 2.78, 2.78, 2.78, 2.78, 2.79, 2.79, 2.79, 2.79, 2.79, 2.79]}, "next_atom_beyond_those_A": 3.99, "Voronoi_volume_A3": 15.3, "from_the_nearest_Al_site_A": 0.01}, "over_the_lowest_form_eV": {"r²SCAN": 0.0}}], "lowest_form_over_the_lowest_state_of_Cu_here_eV": {"r²SCAN": 0.0, "PBEsol": 0.0, "RPBE": 0.0}}, {"defect": "Cu in place of Al, with one Al vacancy", "searched": {"PET-MAD": {"starts": 20, "forms": 4, "paths": 6}, "r²SCAN": {"forms": 4, "paths": 2}}, "forms": [{"form": "A", "Cu": {"neighbours_A": {"Al": [2.73, 2.75, 2.75, 2.75, 2.75, 2.75, 2.75, 2.76, 2.76, 2.78, 2.79]}, "next_atom_beyond_those_A": 3.96, "Voronoi_volume_A3": 15.8, "from_the_nearest_Al_site_A": 0.06}, "emptiest_Al_site_before_it_was_emptied": {"neighbours_A": {"Al": [2.82, 2.82, 2.82, 2.82, 2.82, 2.82, 2.82, 2.82, 2.82, 2.82, 2.82, 2.82]}, "next_atom_beyond_those_A": 3.99, "Voronoi_volume_A3": 15.9}, "nearest_atom_to_that_site_now_A": 2.71, "Cu_to_that_A": 2.89, "over_the_lowest_form_eV": {"r²SCAN": 0.0}}, {"form": "B", "Cu": {"neighbours_A": {"Al": [2.76, 2.77, 2.77, 2.77, 2.78, 2.78, 2.79, 2.79, 2.8, 2.8, 2.8, 2.82]}, "next_atom_beyond_those_A": 3.98, "Voronoi_volume_A3": 15.3, "from_the_nearest_Al_site_A": 0.04}, "emptiest_Al_site_before_it_was_emptied": {"neighbours_A": {"Al": [2.82, 2.82, 2.82, 2.82, 2.82, 2.82, 2.82, 2.82, 2.82, 2.82, 2.82, 2.82]}, "next_atom_beyond_those_A": 3.99, "Voronoi_volume_A3": 15.9}, "nearest_atom_to_that_site_now_A": 2.78, "Cu_to_that_A": 5.61, "over_the_lowest_form_eV": {"r²SCAN": 0.02}}], "lowest_form_over_the_lowest_state_of_Cu_here_eV": {"r²SCAN": 0.73, "PBEsol": 0.75, "RPBE": 0.64}, "main_hops": [{"hop": 1, "between_forms": ["A", "A"], "atoms_that_move_A": [["Cu", 2.95]], "Cu_at_the_top": {"neighbours_A": {"Al": [2.47, 2.47, 2.47, 2.47, 3.02, 3.02, 3.04, 3.04]}, "next_atom_beyond_those_A": 3.71, "Voronoi_volume_A3": 18.8}, "top_over_its_two_ends_eV": {"r²SCAN": [0.65, 0.65]}, "top_over_the_lowest_form_eV": {"r²SCAN": 0.65}}], "lowest_route_in_any_direction": {"hops_in_a_repeat": 4, "repeat_A": 2.83, "highest_hop": 1, "migration_barrier_eV": {"r²SCAN": 0.65, "PBEsol": 0.59, "RPBE": 0.51}}}, {"defect": "Cu as an interstitial, or on a site beside an interstitial Al atom", "not_calculated": "The learned potential put this defect's forms, and any routes that it found, over 1 eV above another's."}], "at_the_boundary": [{"defect": "Cu on a site", "searched": {"PET-MAD": {"starts": 32, "forms": 16}, "r²SCAN": {"forms": 1}}, "forms": [{"form": "A", "Cu": {"height_A": 0.59, "neighbours_A": {"Al": [2.51, 2.52, 2.55, 2.58, 2.6, 2.64, 2.67, 2.69, 2.98]}, "next_atom_beyond_those_A": 3.36, "Voronoi_volume_A3": 14.7, "from_the_nearest_Al_site_A": 0.11}, "over_the_lowest_form_eV": {"r²SCAN": 0.0}}], "lowest_form_over_the_lowest_state_of_Cu_here_eV": {"r²SCAN": 0.0, "PBEsol": 0.0, "RPBE": 0.0}}, {"defect": "Cu in place of Al, with one Al vacancy", "searched": {"PET-MAD": {"starts": 292, "forms": 340, "paths": 1015}, "r²SCAN": {"forms": 21, "paths": 15, "further_tops_looked_at": 15}}, "forms": [{"form": "A", "Cu": {"height_A": 0.59, "neighbours_A": {"Al": [2.5, 2.51, 2.55, 2.57, 2.6, 2.65, 2.67, 2.68, 2.92]}, "next_atom_beyond_those_A": 3.4, "Voronoi_volume_A3": 14.5, "from_the_nearest_Al_site_A": 0.13}, "emptiest_Al_site_before_it_was_emptied": {"height_A": 0.5, "neighbours_A": {"Al": [2.61, 2.67, 2.68, 2.7, 2.72, 2.72, 2.79, 2.8, 2.97, 3.15]}, "next_atom_beyond_those_A": 3.73, "Voronoi_volume_A3": 16.3}, "nearest_atom_to_that_site_now_A": 2.28, "Cu_to_that_A": 6.28, "over_the_lowest_form_eV": {"r²SCAN": 0.0}}, {"form": "B", "Cu": {"height_A": 0.59, "neighbours_A": {"Al": [2.5, 2.5, 2.54, 2.57, 2.62, 2.65, 2.65, 2.69, 2.96]}, "next_atom_beyond_those_A": 3.37, "Voronoi_volume_A3": 14.6, "from_the_nearest_Al_site_A": 0.11}, "emptiest_Al_site_before_it_was_emptied": {"height_A": 0.5, "neighbours_A": {"Al": [2.61, 2.67, 2.68, 2.7, 2.72, 2.72, 2.79, 2.8, 2.97, 3.15]}, "next_atom_beyond_those_A": 3.73, "Voronoi_volume_A3": 16.3}, "nearest_atom_to_that_site_now_A": 2.3, "Cu_to_that_A": 4.85, "over_the_lowest_form_eV": {"r²SCAN": 0.01}}, {"form": "C", "Cu": {"height_A": 0.56, "neighbours_A": {"Al": [2.52, 2.52, 2.53, 2.58, 2.61, 2.63, 2.64, 2.72, 3.11, 3.16]}, "next_atom_beyond_those_A": 3.68, "Voronoi_volume_A3": 14.6, "from_the_nearest_Al_site_A": 0.07}, "emptiest_Al_site_before_it_was_emptied": {"height_A": 1.19, "neighbours_A": {"Al": [2.68, 2.73, 2.73, 2.76, 2.77, 2.79, 2.88, 2.88, 2.93, 3.09, 3.35]}, "next_atom_beyond_those_A": 3.65, "Voronoi_volume_A3": 17.3}, "nearest_atom_to_that_site_now_A": 2.42, "Cu_to_that_A": 4.08, "over_the_lowest_form_eV": {"r²SCAN": 0.2}}, {"form": "D", "Cu": {"height_A": 0.55, "neighbours_A": {"Al": [2.48, 2.51, 2.53, 2.55, 2.56, 2.61, 2.67, 2.85]}, "next_atom_beyond_those_A": 3.31, "Voronoi_volume_A3": 15.4, "from_the_nearest_Al_site_A": 0.21}, "emptiest_Al_site_before_it_was_emptied": {"height_A": 0.65, "neighbours_A": {"Al": [2.72, 2.72, 2.73, 2.87, 2.91, 2.91, 2.94, 2.94, 2.95, 2.98, 3.04, 3.35]}, "next_atom_beyond_those_A": 3.98, "Voronoi_volume_A3": 17.7}, "nearest_atom_to_that_site_now_A": 2.54, "Cu_to_that_A": 2.92, "over_the_lowest_form_eV": {"r²SCAN": 0.46}}, {"form": "E", "Cu": {"height_A": 0.17, "neighbours_A": {"Al": [2.43, 2.48, 2.49, 2.52, 2.54, 2.58, 2.59]}, "next_atom_beyond_those_A": 3.47, "Voronoi_volume_A3": 16.2, "from_the_nearest_Al_site_A": 1.67}, "emptiest_Al_site_before_it_was_emptied": {"height_A": 0.5, "neighbours_A": {"Al": [2.61, 2.67, 2.68, 2.7, 2.72, 2.72, 2.79, 2.8, 2.97, 3.15]}, "next_atom_beyond_those_A": 3.73, "Voronoi_volume_A3": 16.3}, "nearest_atom_to_that_site_now_A": 2.34, "Cu_to_that_A": 2.75, "over_the_lowest_form_eV": {"r²SCAN": 0.52}}, {"form": "F", "Cu": {"height_A": 0.91, "neighbours_A": {"Al": [2.63, 2.66, 2.66, 2.67, 2.68, 2.71, 2.75, 2.78, 2.88, 3.16, 3.33]}, "next_atom_beyond_those_A": 3.88, "Voronoi_volume_A3": 16.0, "from_the_nearest_Al_site_A": 0.27}, "emptiest_Al_site_before_it_was_emptied": {"height_A": 0.5, "neighbours_A": {"Al": [2.61, 2.67, 2.68, 2.7, 2.72, 2.72, 2.79, 2.8, 2.97, 3.15]}, "next_atom_beyond_those_A": 3.73, "Voronoi_volume_A3": 16.3}, "nearest_atom_to_that_site_now_A": 2.08, "Cu_to_that_A": 2.81, "over_the_lowest_form_eV": {"r²SCAN": 0.59}}], "lowest_form_over_the_lowest_state_of_Cu_here_eV": {"r²SCAN": 0.31, "PBEsol": 0.32, "RPBE": 0.29}, "main_hops": [{"hop": 1, "between_forms": ["one that isn't listed", "one that isn't listed"], "atoms_that_move_A": [["Cu", 2.46]], "Cu_at_the_top": {"height_A": 0.24, "neighbours_A": {"Al": [2.36, 2.41, 2.43, 2.54, 2.55, 2.64]}, "next_atom_beyond_those_A": 2.95, "Voronoi_volume_A3": 15.4}, "top_over_the_lowest_form_eV": {"r²SCAN": 0.79}}, {"hop": 2, "between_forms": ["one that isn't listed", "F"], "atoms_that_move_A": [["Al", 2.69], ["Al", 1.09], ["Al", 1.0]], "Al_at_the_top": {"height_A": 0.57, "neighbours_A": {"Cu": [2.54], "Al": [2.6, 2.66, 2.68, 2.76, 2.81, 3.13, 3.24, 3.25]}, "next_atom_beyond_those_A": 3.7, "Voronoi_volume_A3": 19.1}, "top_over_the_lowest_form_eV": {"r²SCAN": 0.83}}, {"hop": 3, "between_forms": ["one that isn't listed", "one that isn't listed"], "atoms_that_move_A": [["Cu", 2.82]], "Cu_at_the_top": {"height_A": 1.02, "neighbours_A": {"Al": [2.36, 2.4, 2.46, 2.46, 2.55, 2.7]}, "next_atom_beyond_those_A": 3.07, "Voronoi_volume_A3": 16.6}, "top_over_the_lowest_form_eV": {"r²SCAN": 0.86}}, {"hop": 4, "between_forms": ["E", "C"], "atoms_that_move_A": [["Cu", 2.75]], "Cu_at_the_top": {"height_A": 0.59, "neighbours_A": {"Al": [2.36, 2.37, 2.4, 2.43, 2.54, 2.55]}, "next_atom_beyond_those_A": 3.05, "Voronoi_volume_A3": 15.5}, "top_over_its_two_ends_eV": {"r²SCAN": [0.34, 0.67]}, "top_over_the_lowest_form_eV": {"r²SCAN": 0.86}}, {"hop": 5, "between_forms": ["one that isn't listed", "one that isn't listed"], "atoms_that_move_A": [["Cu", 1.97], ["Al", 1.05], ["Al", 0.93]], "Cu_at_the_top": {"height_A": 0.59, "neighbours_A": {"Al": [2.47, 2.52, 2.54, 2.55, 2.67, 2.82, 2.89]}, "next_atom_beyond_those_A": 3.23, "Voronoi_volume_A3": 17.2}, "top_over_the_lowest_form_eV": {"r²SCAN": 0.9}}, {"hop": 6, "between_forms": ["D", "F"], "atoms_that_move_A": [["Cu", 3.0]], "Cu_at_the_top": {"height_A": 0.2, "neighbours_A": {"Al": [2.47, 2.5, 2.5, 2.55, 2.71, 2.89]}, "next_atom_beyond_those_A": 3.24, "Voronoi_volume_A3": 18.1}, "top_over_its_two_ends_eV": {"r²SCAN": [0.45, 0.32]}, "top_over_the_lowest_form_eV": {"r²SCAN": 0.91}}], "lowest_route_along_[-111]": {"hops_in_a_repeat": 11, "repeat_A": {"[-111]": 6.92, "[1-45]": 0.0}, "highest_hop": 4, "migration_barrier_eV": {"r²SCAN": 0.86, "PBEsol": 0.89, "RPBE": 0.74}}, "lowest_route_along_[1-45]": {"hops_in_a_repeat": 9, "repeat_A": {"[-111]": 2.31, "[1-45]": 4.32}, "highest_hop": 6, "migration_barrier_eV": {"r²SCAN": 0.91, "PBEsol": 0.91, "RPBE": 0.74}}}, {"defect": "Cu as an interstitial, or on a site beside an interstitial Al atom", "searched": {"PET-MAD": {"starts": 231, "forms": 62, "paths": 842}, "r²SCAN": {"forms": 4, "paths": 3, "further_tops_looked_at": 14}}, "forms": [{"form": "A", "Cu": {"height_A": 0.39, "neighbours_A": {"Al": [2.38, 2.44, 2.45, 2.46, 2.5, 2.55, 2.64, 2.66, 2.67]}, "next_atom_beyond_those_A": 3.35, "Voronoi_volume_A3": 12.7, "from_the_nearest_Al_site_A": 2.01}, "over_the_lowest_form_eV": {"r²SCAN": 0.0}}, {"form": "B", "Cu": {"height_A": 0.71, "neighbours_A": {"Al": [2.37, 2.42, 2.51, 2.56, 2.56, 2.6, 2.62, 2.64, 2.93]}, "next_atom_beyond_those_A": 3.37, "Voronoi_volume_A3": 13.5, "from_the_nearest_Al_site_A": 1.89}, "over_the_lowest_form_eV": {"r²SCAN": 0.01}}, {"form": "C", "Cu": {"height_A": 2.02, "neighbours_A": {"Al": [2.52, 2.59, 2.61, 2.62, 2.65, 2.7, 2.71, 2.73, 2.78, 3.05]}, "next_atom_beyond_those_A": 3.39, "Voronoi_volume_A3": 15.0, "from_the_nearest_Al_site_A": 0.23}, "Al_atom_farthest_off_a_site": {"height_A": 0.68, "neighbours_A": {"Al": [2.48, 2.58, 2.6, 2.68, 2.72, 2.73, 2.79, 2.79, 2.93, 2.93]}, "next_atom_beyond_those_A": 3.52, "Voronoi_volume_A3": 15.2, "from_the_nearest_Al_site_A": 1.77}, "Cu_to_that_A": 4.76, "host_atoms_well_off_their_sites": 1, "over_the_lowest_form_eV": {"r²SCAN": 0.5}}], "lowest_form_over_the_lowest_state_of_Cu_here_eV": {"r²SCAN": 0.12, "PBEsol": 0.08, "RPBE": 0.12}, "main_hops": [{"hop": 1, "between_forms": ["C", "one that isn't listed"], "atoms_that_move_A": [["Al", 2.45], ["Cu", 2.38], ["Al", 2.22], ["Al", 1.56]], "Cu_at_the_top": {"height_A": 1.92, "neighbours_A": {"Al": [2.37, 2.41, 2.46, 2.53, 2.53, 2.54, 2.57]}, "next_atom_beyond_those_A": 2.94, "Voronoi_volume_A3": 13.7}, "top_over_the_lowest_form_eV": {"r²SCAN": 0.98}}, {"hop": 2, "between_forms": ["C", "B"], "atoms_that_move_A": [["Cu", 2.63], ["Al", 2.48], ["Al", 2.22]], "Cu_at_the_top": {"height_A": 1.32, "neighbours_A": {"Al": [2.41, 2.42, 2.43, 2.49, 2.62, 2.77, 2.81, 3.02]}, "next_atom_beyond_those_A": 3.2, "Voronoi_volume_A3": 15.5}, "top_over_its_two_ends_eV": {"r²SCAN": [0.48, 0.97]}, "top_over_the_lowest_form_eV": {"r²SCAN": 0.98}}], "lowest_route_along_[-111]": {"hops_in_a_repeat": 3, "repeat_A": {"[-111]": 4.61, "[1-45]": 4.32}, "highest_hop": 2, "migration_barrier_eV": {"r²SCAN": 0.98, "PBEsol": 0.87, "RPBE": 0.75}}, "lowest_route_along_[1-45]": {"hops_in_a_repeat": 3, "repeat_A": {"[-111]": 4.61, "[1-45]": 4.32}, "highest_hop": 2, "migration_barrier_eV": {"r²SCAN": 0.98, "PBEsol": 0.87, "RPBE": 0.75}}}], "result": {"in the perfect crystal": {"carried_in_r²SCAN_by": "Cu in place of Al, with one Al vacancy", "activation_energy_eV": {"r²SCAN": 1.39, "PBEsol": 1.34, "RPBE": 1.14}}, "along [-111]": {"carried_in_r²SCAN_by": "Cu as an interstitial, or on a site beside an interstitial Al atom", "activation_energy_eV": {"r²SCAN": 1.1, "PBEsol": 0.96, "RPBE": 0.86}}, "along [1-45]": {"carried_in_r²SCAN_by": "Cu as an interstitial, or on a site beside an interstitial Al atom", "activation_energy_eV": {"r²SCAN": 1.1, "PBEsol": 0.96, "RPBE": 0.86}}, "segregation_energy_eV_negative_if_bound": {"r²SCAN": -0.44, "PBEsol": -0.42, "RPBE": -0.35}, "easiest_top_over_the_lowest_state_in_the_perfect_crystal_eV": {"r²SCAN": 0.66, "PBEsol": 0.53, "RPBE": 0.52}, "easiest_direction_less_the_perfect_crystal_eV": {"r²SCAN": -0.28, "PBEsol": -0.38, "RPBE": -0.28}, "agreement": "The methods agree on the sign. In r²SCAN, PBEsol and RPBE the activation energy is lower along the boundary. They span 0.10 eV, or 26% of the largest.", "with_the_segregation_energy_counted": {"about": "That difference plus the segregation energy is the change in the activation energy of the flux of Cu, while it's dilute and in equilibrium with the perfect crystal. A strongly bound one soon fills its sites, and then gains less.", "easiest_direction_less_the_perfect_crystal_eV": {"r²SCAN": -0.73, "PBEsol": -0.8, "RPBE": -0.62}, "agreement": "The methods agree on the sign. In r²SCAN, PBEsol and RPBE that flux has a lower activation energy along the boundary. They span 0.18 eV, or 23% of the largest."}, "log10_rates": {"about": "The common logarithm of (kT/h) exp(−E/kT), per second, with that activation energy as E. The prefactor is assumed, and entropies and correlation are left out, so it may be off by a few powers of ten.", "at_100_C": {"easiest direction": {"r²SCAN": -2.0, "PBEsol": -0.1, "RPBE": 1.3, "spread": 3.3}, "perfect crystal": {"r²SCAN": -5.9, "PBEsol": -5.2, "RPBE": -2.5, "spread": 3.4}}, "at_400_C": {"easiest direction": {"r²SCAN": 4.9, "PBEsol": 6.0, "RPBE": 6.7, "spread": 1.8}, "perfect crystal": {"r²SCAN": 2.7, "PBEsol": 3.1, "RPBE": 4.6, "spread": 1.9}}}}, "structures": {"of": "Cu as an interstitial, or on a site beside an interstitial Al atom, at the boundary, relaxed in r²SCAN", "cell_A": [[9.2253, -4.3147, 0.0], [9.2253, 8.6294, 0.0], [0.0, 0.0, 28.6391]], "boundary_at_z_A": 14.32, "symbols": "Al Al Al Al Al Al Al Al Al Al Al Al Al Al Al Al Al Al Al Al Al Al Al Al Al Al Al Al Al Al Al Al Al Al Al Al Al Al Al Al Al Al Al Al Al Al Al Al Al Al Al Al Al Al Al Al Al Al Al Al Al Al Al Al Al Al Al Al Al Al Al Al Al Al Al Al Al Al Al Al Al Al Al Al Al Al Al Al Al Al Al Al Al Al Al Al Al Al Al Al Al Al Al Al Al Al Al Al Al Al Al Al Al Al Al Al Al Al Al Al Al Al Al Al Al Al Al Al Al Al Al Al Al Al Al Al Al Al Al Al Al Al Al Al Al Al Al Al Al Al Al Al Al Al Al Al Al Al Al Al Al Al Al Al Al Al Al Al Al Al Al Al Al Al Al Al Al Al Al Al Al Al Al Al Al Al Al Al Al Al Al Al Al Al Al Al Al Al Al Al Al Al Al Al Al Al Al Al Cu", "lowest_form_A": [[0.85, 4.32, 0.5], [0.96, 1.6, 0.66], [-1.57, 3.04, 1.02], [3.22, 4.66, 1.96], [1.38, 3.29, 26.8], [1.42, 6.31, 27.45], [3.55, 4.68, 27.94], [7.77, 4.32, 0.5], [7.88, 1.6, 0.66], [5.35, 3.04, 1.02], [10.14, 4.66, 1.96], [8.3, 3.29, 26.8], [8.34, 6.31, 27.45], [10.47, 4.68, 27.94], [5.47, 8.63, 0.5], [5.58, 5.92, 0.66], [3.04, 7.36, 1.02], [7.83, 8.97, 1.96], [6.0, 7.6, 26.8], [6.04, 10.63, 27.45], [8.16, 8.99, 27.94], [12.38, 8.63, 0.5], [12.5, 5.92, 0.66], [9.96, 7.36, 1.02], [14.75, 8.97, 1.96], [12.91, 7.6, 26.8], [12.96, 10.63, 27.45], [15.08, 8.99, 27.94], [0.89, 6.22, 2.41], [0.88, 3.35, 2.98], [-1.39, 4.91, 3.41], [3.2, 6.49, 3.99], [3.2, 3.71, 4.57], [0.89, 5.25, 5.06], [0.88, 2.46, 5.61], [-1.42, 4.02, 6.13], [3.19, 5.56, 6.68], [0.88, 7.1, 7.21], [0.88, 4.33, 7.72], [0.87, 1.54, 8.26], [-1.44, 3.09, 8.8], [3.19, 4.63, 9.37], [0.88, 6.2, 9.88], [0.88, 3.42, 10.34], [-1.46, 4.92, 10.93], [3.18, 6.48, 11.5], [3.2, 3.78, 12.21], [0.89, 5.3, 12.48], [0.71, 2.44, 12.82], [-1.33, 3.98, 13.61], [1.5, 4.15, 14.78], [1.34, 6.94, 14.96], [3.88, 5.58, 15.37], [-0.88, 3.98, 16.28], [1.44, 2.45, 16.93], [1.47, 5.25, 17.29], [3.76, 3.71, 17.82], [-0.89, 2.13, 18.35], [-0.87, 4.91, 18.91], [1.43, 3.4, 19.49], [1.43, 6.17, 19.95], [3.73, 4.62, 20.51], [-0.88, 3.07, 21.04], [1.42, 1.52, 21.57], [1.42, 4.31, 22.12], [1.42, 7.08, 22.63], [3.71, 5.54, 23.18], [-0.9, 4.0, 23.73], [1.4, 2.42, 24.22], [1.38, 5.24, 24.8], [3.72, 3.71, 25.28], [-0.91, 2.14, 25.84], [-0.9, 4.86, 26.58], [7.81, 6.22, 2.42], [7.8, 3.35, 2.98], [5.52, 4.9, 3.42], [10.12, 6.49, 3.99], [10.11, 3.71, 4.57], [7.8, 5.24, 5.07], [7.8, 2.46, 5.62], [5.5, 4.01, 6.14], [10.1, 5.55, 6.67], [7.8, 7.1, 7.21], [7.8, 4.32, 7.75], [7.79, 1.54, 8.29], [5.5, 3.08, 8.84], [10.09, 4.61, 9.36], [7.79, 6.2, 9.87], [7.81, 3.39, 10.45], [5.48, 4.92, 10.94], [10.1, 6.45, 11.43], [10.1, 3.75, 12.25], [7.82, 5.35, 12.48], [7.77, 2.32, 13.1], [5.68, 3.97, 13.62], [8.41, 4.29, 14.8], [8.23, 7.0, 15.01], [10.8, 5.57, 15.36], [6.09, 4.0, 16.3], [8.37, 2.41, 16.77], [8.38, 5.28, 17.31], [10.64, 3.71, 17.76], [6.06, 2.13, 18.35], [6.05, 4.92, 18.92], [8.35, 3.38, 19.42], [8.35, 6.17, 19.97], [10.64, 4.6, 20.49], [6.04, 3.07, 21.04], [8.34, 1.53, 21.56], [8.34, 4.3, 22.1], [8.33, 7.08, 22.64], [10.62, 5.54, 23.18], [6.03, 4.0, 23.72], [8.32, 2.42, 24.22], [8.3, 5.24, 24.79], [10.64, 3.71, 25.28], [6.01, 2.15, 25.84], [6.02, 4.86, 26.58], [5.5, 10.53, 2.42], [5.49, 7.66, 2.98], [3.22, 9.22, 3.42], [7.81, 10.8, 3.99], [7.81, 8.03, 4.57], [5.5, 9.56, 5.07], [5.5, 6.77, 5.61], [3.2, 8.33, 6.14], [7.79, 9.87, 6.67], [5.49, 11.41, 7.21], [5.48, 8.63, 7.75], [5.49, 5.85, 8.28], [3.19, 7.39, 8.83], [7.77, 8.94, 9.35], [5.45, 10.5, 9.85], [5.5, 7.7, 10.44], [3.16, 9.23, 10.94], [7.7, 10.81, 11.43], [7.75, 8.09, 12.2], [5.47, 9.66, 12.48], [5.45, 6.64, 13.11], [3.32, 8.26, 13.63], [6.06, 8.62, 14.81], [6.01, 11.3, 15.03], [8.49, 9.89, 15.47], [3.71, 8.28, 16.28], [6.03, 6.73, 16.77], [6.04, 9.58, 17.33], [8.34, 8.03, 17.76], [3.73, 6.44, 18.33], [3.73, 9.22, 18.91], [6.04, 7.69, 19.43], [6.04, 10.48, 19.97], [8.34, 8.92, 20.49], [3.73, 7.38, 21.03], [6.03, 5.84, 21.57], [6.03, 8.62, 22.11], [6.02, 11.39, 22.64], [8.32, 9.85, 23.18], [3.72, 8.31, 23.72], [6.02, 6.74, 24.22], [5.99, 9.55, 24.79], [8.34, 8.03, 25.29], [3.7, 6.46, 25.84], [3.71, 9.17, 26.58], [12.43, 10.53, 2.42], [12.41, 7.66, 2.98], [10.14, 9.22, 3.41], [14.73, 10.8, 4.0], [14.72, 8.03, 4.57], [12.42, 9.56, 5.07], [12.41, 6.77, 5.62], [10.11, 8.33, 6.13], [14.72, 9.87, 6.69], [12.42, 11.41, 7.22], [12.41, 8.64, 7.75], [12.4, 5.85, 8.28], [10.11, 7.39, 8.8], [14.7, 8.94, 9.39], [12.4, 10.51, 9.87], [12.42, 7.71, 10.44], [10.05, 9.21, 10.87], [14.69, 10.79, 11.52], [14.66, 8.1, 12.28], [12.34, 9.64, 12.47], [12.34, 6.63, 13.12], [10.14, 8.16, 13.54], [13.09, 8.62, 14.81], [13.09, 11.39, 15.17], [15.46, 9.9, 15.39], [10.64, 8.22, 16.29], [12.96, 6.73, 16.75], [12.99, 9.56, 17.37], [15.26, 8.02, 17.77], [10.66, 6.44, 18.36], [10.66, 9.21, 18.93], [12.97, 7.68, 19.44], [12.97, 10.48, 19.99], [15.26, 8.92, 20.5], [10.65, 7.38, 21.04], [12.95, 5.84, 21.57], [12.95, 8.61, 22.11], [12.95, 11.4, 22.64], [15.24, 9.85, 23.18], [10.64, 8.32, 23.73], [12.93, 6.74, 24.22], [12.91, 9.55, 24.79], [15.26, 8.03, 25.28], [10.62, 6.46, 25.84], [10.63, 9.17, 26.59], [1.8, 1.5, 14.71]], "top_of_the_easiest_route_A": [[0.85, 4.32, 0.5], [0.96, 1.6, 0.66], [-1.57, 3.04, 1.02], [3.22, 4.66, 1.96], [1.38, 3.29, 26.8], [1.42, 6.31, 27.45], [3.55, 4.68, 27.94], [7.77, 4.32, 0.5], [7.88, 1.6, 0.66], [5.35, 3.04, 1.02], [10.14, 4.66, 1.96], [8.3, 3.29, 26.8], [8.34, 6.31, 27.45], [10.47, 4.68, 27.94], [5.47, 8.63, 0.5], [5.58, 5.92, 0.66], [3.04, 7.36, 1.02], [7.83, 8.97, 1.96], [6.0, 7.6, 26.8], [6.04, 10.63, 27.45], [8.16, 8.99, 27.94], [12.38, 8.63, 0.5], [12.5, 5.92, 0.66], [9.96, 7.36, 1.02], [14.75, 8.97, 1.96], [12.91, 7.6, 26.8], [12.96, 10.63, 27.45], [15.08, 8.99, 27.94], [0.91, 6.21, 2.42], [0.91, 3.34, 2.98], [-1.37, 4.89, 3.4], [3.24, 6.48, 3.98], [3.24, 3.7, 4.56], [0.93, 5.23, 5.05], [0.94, 2.44, 5.6], [-1.35, 4.0, 6.12], [3.25, 5.54, 6.63], [0.95, 7.08, 7.19], [0.95, 4.29, 7.73], [0.96, 1.51, 8.26], [-1.34, 3.05, 8.81], [3.28, 4.6, 9.25], [0.96, 6.14, 9.83], [0.98, 3.33, 10.39], [-1.36, 4.84, 10.94], [3.28, 6.52, 11.29], [3.36, 5.48, 13.67], [0.98, 5.21, 12.41], [3.32, 3.67, 11.8], [-1.21, 3.8, 13.6], [1.2, 4.32, 14.91], [1.31, 7.05, 15.0], [3.66, 5.54, 16.12], [-1.08, 3.96, 16.3], [1.3, 2.41, 16.81], [1.28, 5.27, 17.42], [3.62, 3.64, 17.95], [-0.99, 2.14, 18.36], [-1.01, 4.91, 18.93], [1.31, 3.38, 19.47], [1.32, 6.18, 20.02], [3.63, 4.62, 20.56], [-0.97, 3.07, 21.05], [1.34, 1.53, 21.58], [1.34, 4.31, 22.13], [1.34, 7.09, 22.66], [3.65, 5.55, 23.2], [-0.94, 4.01, 23.73], [1.36, 2.43, 24.23], [1.34, 5.24, 24.8], [3.7, 3.72, 25.29], [-0.93, 2.15, 25.84], [-0.92, 4.86, 26.58], [7.83, 6.21, 2.41], [7.82, 3.34, 2.98], [5.55, 4.89, 3.4], [10.16, 6.48, 3.98], [10.16, 3.7, 4.56], [7.86, 5.23, 5.06], [7.86, 2.44, 5.6], [5.57, 4.0, 6.11], [10.18, 5.54, 6.67], [7.88, 7.08, 7.2], [7.88, 4.3, 7.73], [7.88, 1.51, 8.27], [5.58, 3.06, 8.77], [10.2, 4.59, 9.34], [7.91, 6.17, 9.83], [7.94, 3.36, 10.4], [5.62, 4.92, 10.86], [10.21, 6.44, 11.46], [10.2, 3.69, 12.17], [7.92, 5.27, 12.44], [7.92, 2.26, 13.13], [5.65, 3.84, 13.56], [8.28, 4.3, 14.84], [8.18, 7.04, 14.94], [10.7, 5.58, 15.36], [5.93, 3.96, 16.28], [8.22, 2.39, 16.75], [8.26, 5.29, 17.32], [10.53, 3.72, 17.77], [5.94, 2.14, 18.35], [5.94, 4.92, 18.94], [8.25, 3.39, 19.43], [8.26, 6.18, 19.97], [10.55, 4.62, 20.5], [5.96, 3.07, 21.04], [8.25, 1.53, 21.58], [8.26, 4.31, 22.11], [8.27, 7.09, 22.64], [10.57, 5.55, 23.18], [5.98, 4.01, 23.73], [8.28, 2.43, 24.22], [8.26, 5.24, 24.8], [10.61, 3.72, 25.29], [5.99, 2.15, 25.84], [6.0, 4.86, 26.58], [5.52, 10.53, 2.42], [5.52, 7.65, 2.98], [3.25, 9.21, 3.4], [7.85, 10.8, 3.99], [7.86, 8.02, 4.56], [5.55, 9.55, 5.06], [5.56, 6.77, 5.59], [3.26, 8.33, 6.11], [7.87, 9.85, 6.66], [5.57, 11.39, 7.2], [5.58, 8.63, 7.73], [5.58, 5.85, 8.24], [3.28, 7.4, 8.73], [7.9, 8.91, 9.35], [5.59, 10.49, 9.88], [5.62, 7.71, 10.38], [3.28, 9.22, 10.92], [7.93, 10.74, 11.49], [7.9, 8.04, 12.13], [5.6, 9.68, 12.48], [5.67, 6.7, 13.0], [3.39, 8.25, 13.6], [5.97, 8.62, 14.85], [5.86, 11.35, 14.99], [8.43, 9.93, 15.28], [3.63, 8.31, 16.32], [5.97, 6.75, 16.82], [5.96, 9.62, 17.33], [8.24, 8.05, 17.76], [3.62, 6.53, 18.54], [3.63, 9.26, 18.92], [5.96, 7.72, 19.45], [5.94, 10.49, 19.97], [8.26, 8.94, 20.5], [3.65, 7.42, 21.1], [5.96, 5.85, 21.58], [5.97, 8.63, 22.12], [5.96, 11.4, 22.64], [8.26, 9.86, 23.18], [3.67, 8.33, 23.75], [5.98, 6.75, 24.22], [5.96, 9.56, 24.8], [8.31, 8.03, 25.29], [3.68, 6.47, 25.85], [3.7, 9.17, 26.59], [12.44, 10.53, 2.41], [12.44, 7.65, 2.98], [10.17, 9.21, 3.4], [14.77, 10.79, 3.99], [14.77, 8.01, 4.56], [12.47, 9.54, 5.06], [12.47, 6.76, 5.61], [10.18, 8.31, 6.12], [14.79, 9.84, 6.66], [12.49, 11.37, 7.2], [12.49, 8.6, 7.73], [12.5, 5.86, 8.28], [10.21, 7.38, 8.81], [14.8, 8.89, 9.35], [12.51, 10.38, 9.88], [12.53, 7.69, 10.49], [10.21, 9.2, 10.95], [14.91, 10.78, 11.36], [14.65, 8.2, 12.36], [1.28, 2.26, 13.13], [12.42, 6.58, 13.15], [10.26, 8.21, 13.59], [12.8, 8.67, 14.74], [12.76, 11.48, 15.14], [15.3, 9.92, 15.14], [10.52, 8.3, 16.27], [12.85, 6.75, 16.72], [12.88, 9.59, 17.29], [15.12, 8.04, 17.78], [10.55, 6.46, 18.33], [10.56, 9.23, 18.91], [12.85, 7.71, 19.42], [12.86, 10.45, 20.01], [15.16, 8.93, 20.51], [10.57, 7.39, 21.04], [12.87, 5.86, 21.58], [12.88, 8.62, 22.13], [12.88, 11.4, 22.66], [15.18, 9.86, 23.19], [10.59, 8.32, 23.73], [12.89, 6.75, 24.22], [12.88, 9.56, 24.8], [15.23, 8.03, 25.29], [10.6, 6.46, 25.84], [10.62, 9.17, 26.58], [13.2, 10.29, 13.0]]}, "run_times": ["search for forms and paths on the learned potential PET-MAD, 20 runs (107 to 209 atoms): 2 to 1,718 s each on 8 vCPUs (AMD EPYC, Intel Xeon).", "search for forms and paths on the learned potential PET-MAD, 2 runs (207 to 209 atoms): 10,603 to 14,006 s each on 16 vCPUs (AMD EPYC).", "r²SCAN relaxations of forms, paths and saddles in the DFT code, 59 runs (107 to 209 atoms): 61 to 1,327 s each on 8 vCPUs (AMD EPYC, Intel Xeon).", "r²SCAN single point, with a search for lower electronic states, in the DFT code, 7 runs (207 to 209 atoms): 28 to 32 s each on one H200.", "PBEsol stresses of the perfect crystal, for its lattice, in the DFT code (1 atoms): 4 s on 16 vCPUs (AMD EPYC).", "PBEsol single point, with a search for lower electronic states, in the DFT code, 12 runs (207 to 209 atoms): 15 to 23 s each on one H200.", "RPBE stresses of the perfect crystal, for its lattice, in the DFT code (1 atoms): 4 s on 16 vCPUs (AMD EPYC).", "RPBE single point, with a search for lower electronic states, in the DFT code, 11 runs (207 to 209 atoms): 15 to 24 s each on one H200.", "r²SCAN single point, with a search for lower electronic states, in the DFT code, 11 runs (207 atoms): 419 to 996 s each on 16 vCPUs (AMD EPYC, Intel Xeon).", "r²SCAN single point, with a search for lower electronic states, in the DFT code (208 atoms): 22 s on one H100.", "RPBE single point, with a search for lower electronic states, in the DFT code (208 atoms): 16 s on one H100.", "r²SCAN single point, with a search for lower electronic states, in the DFT code, 5 runs (107 to 108 atoms): 103 to 130 s each on 8 vCPUs (AMD EPYC).", "PBEsol single point, with a search for lower electronic states, in the DFT code, 5 runs (107 to 108 atoms): 45 to 67 s each on 8 vCPUs (AMD EPYC).", "RPBE single point, with a search for lower electronic states, in the DFT code, 5 runs (107 to 108 atoms): 45 to 63 s each on 8 vCPUs (AMD EPYC)."]}